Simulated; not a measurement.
{"series": "The cleavage of fcc Cu, with Ir on Cu sites, 1 in 4 cells", "what_changes": "the plane", "about": "These values are gathered from the members' own records, and the series may have further members that aren't given here. A pair of members is compared in the methods that have both. The methods disagree on it if two put it in opposite orders, each by more than any stated margin, and it's otherwise too close to tell if one is within that margin. Signs are counted likewise. A percentage is null where the mean size is within the margin. Agreement between methods doesn't show that they're right.", "quantities": [{"quantity": "the change in the relaxed work of separation, in eV for each guest", "methods_and_checks": ["The work of separation is the energy to part the crystal at a cut, per unit area, and so is the sum of the two new faces' energies. The rigid one moves the two sides apart with no atom relaxed, and the traction is its slope with the opening. The relaxed work's change for each guest is the guest's energy on the new face less that in the crystal, which is the segregation energy in Rice and Wang's theory of embrittlement. A negative one weakens the crystal. The number of guests is fixed, as in a fast fracture, and every cell is neutral. r²SCAN relaxed a member in VASP 6.6.1 (a patched build), and any other functional is a single point on its structures, strained to its own lattice but for HSE06 and r²SCAN+rVV10. On the cases calculated so far, the main method missed its check against published measurements, most of them taken from abstracts or at second hand: against solutes' measured enthalpies of segregation to elements' surfaces, the sign was right in 63 of 69. The size was off by 85% (0.33 eV) at the median of 30, and typically 1.7 times the measured one, and the order was right in 87% of the pairs whose measurements differ by over 30%."], "members": [{"member": "(1 1 1)", "r2SCAN": 0.28, "PBEsol": 0.32, "RPBE": 0.34, "r2SCAN+rVV10": 0.33}, {"member": "(1 0 0)", "r2SCAN": 0.61, "PBEsol": 0.64, "RPBE": 0.65, "r2SCAN+rVV10": 0.64}], "agreement": {"margin": 0.03, "all methods": {"on_each_member's_sign": {"agree": 2, "disagree": 0}, "on_each_pair's_order": {"agree": 1, "disagree": 0}}, "PBEsol against r2SCAN": {"on_each_member's_sign": {"agree": 2, "disagree": 0}, "on_each_pair's_order": {"agree": 1, "disagree": 0}, "mean_difference": 0.035, "mean_absolute_difference_as_percent_of_the_mean_size": 7.9, "mean_absolute_difference_in_changes_between_members_as_percent_of_their_mean_size": 3.0}, "RPBE against r2SCAN": {"on_each_member's_sign": {"agree": 2, "disagree": 0}, "on_each_pair's_order": {"agree": 1, "disagree": 0}, "mean_difference": 0.05, "mean_absolute_difference_as_percent_of_the_mean_size": 11.2, "mean_absolute_difference_in_changes_between_members_as_percent_of_their_mean_size": 6.1}, "r2SCAN+rVV10 against r2SCAN": {"on_each_member's_sign": {"agree": 2, "disagree": 0}, "on_each_pair's_order": {"agree": 1, "disagree": 0}, "mean_difference": 0.04, "mean_absolute_difference_as_percent_of_the_mean_size": 9.0, "mean_absolute_difference_in_changes_between_members_as_percent_of_their_mean_size": 6.1}}}, {"quantity": "the change in the peak of the rigid traction, in per cent", "methods_and_checks": ["The work of separation is the energy to part the crystal at a cut, per unit area, and so is the sum of the two new faces' energies. The rigid one moves the two sides apart with no atom relaxed, and the traction is its slope with the opening. The relaxed work's change for each guest is the guest's energy on the new face less that in the crystal, which is the segregation energy in Rice and Wang's theory of embrittlement. A negative one weakens the crystal. The number of guests is fixed, as in a fast fracture, and every cell is neutral. r²SCAN relaxed a member in VASP 6.6.1 (a patched build), and any other functional is a single point on its structures, strained to its own lattice but for HSE06 and r²SCAN+rVV10. On the cases calculated so far, the main method missed its check against published measurements, most of them taken from abstracts or at second hand: against solutes' measured enthalpies of segregation to elements' surfaces, the sign was right in 63 of 69. The size was off by 85% (0.33 eV) at the median of 30, and typically 1.7 times the measured one, and the order was right in 87% of the pairs whose measurements differ by over 30%."], "members": [{"member": "(1 1 1)", "r2SCAN": 11.9, "PBEsol": 12.3, "RPBE": 17.5, "r2SCAN+rVV10": 11.6}, {"member": "(1 0 0)", "r2SCAN": 13.9, "PBEsol": 14.0, "RPBE": 17.7, "r2SCAN+rVV10": 13.7}], "agreement": {"margin": 1.0, "all methods": {"on_each_member's_sign": {"agree": 2, "disagree": 0}, "on_each_pair's_order": {"agree": 0, "disagree": 0, "too_close_to_tell": 1}}, "PBEsol against r2SCAN": {"on_each_member's_sign": {"agree": 2, "disagree": 0}, "on_each_pair's_order": {"agree": 1, "disagree": 0}, "mean_difference": 0.25, "mean_absolute_difference_as_percent_of_the_mean_size": 1.9, "mean_absolute_difference_in_changes_between_members_as_percent_of_their_mean_size": 15.0}, "RPBE against r2SCAN": {"on_each_member's_sign": {"agree": 2, "disagree": 0}, "on_each_pair's_order": {"agree": 0, "disagree": 0, "too_close_to_tell": 1}, "mean_difference": 4.7, "mean_absolute_difference_as_percent_of_the_mean_size": 36.4, "mean_absolute_difference_in_changes_between_members_as_percent_of_their_mean_size": 90.0}, "r2SCAN+rVV10 against r2SCAN": {"on_each_member's_sign": {"agree": 2, "disagree": 0}, "on_each_pair's_order": {"agree": 1, "disagree": 0}, "mean_difference": -0.25, "mean_absolute_difference_as_percent_of_the_mean_size": 1.9, "mean_absolute_difference_in_changes_between_members_as_percent_of_their_mean_size": 5.0}}}]}